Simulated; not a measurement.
{"property": "how strain changes a point defect's energies", "host": "quartz-type GeO2", "formula": "GeO2", "defect": "S on a site of O", "symbol": "S_O", "method": "Plane-wave PAW DFT in our DFT code, in a supercell of 126 sites with one k-point away from Γ, Gaussian smearing of 0.01 eV and no symmetry, at 0 K and without vibrations, dispersion or spin–orbit coupling. Each charge starts from its own lowest site, structure and spin, which a search of many sites, rebonded shapes and random moves had found in r²SCAN and HSE06, without strain and with an older build. HSE06 relaxed the atoms to 0.005 eV/Å without strain, and to 0.01 at each strain of the series. DD-r²SCAN and r²SCAN each moved the atoms again, without strain. Each method has its own lattice and elastic constants, and its cutoff's middle is 510 eV in HSE06, 570 eV in DD-r²SCAN and 570 eV in r²SCAN. DD-r²SCAN is a dielectric-dependent global hybrid on r²SCAN, whose 33.9% of exact exchange is the inverse of r²SCAN's optical permittivity. Each relaxed cell was searched for lower electronic states. A strained one starts from the unstrained structure and magnetic order, so another form may come lower under strain. Dipoles come from the stress less the perfect supercell's, averaged over the defect's own symmetry.", "known_error": "Against measurements, and as a share of their mean size, HSE06 missed the volumes of 12 dopants in Si, Ge, GaAs and diamond by 20% on average, the pressure shifts of 16 levels in Si, Ge, GaAs and InP by 19%, and the traceless dipoles of 6 defects in Si and diamond by 26%, with every clear sign right. Most of those levels' shifts are largely the band's own. No other host was checked, and so no oxide or nitride.", "definitions": "Strain and stress are positive in tension. The conventional cell's a lies along x and its b in the plane of x and y, and tensors are listed as xx, yy, zz, yz, xz and xy. The elastic dipole is minus the formation energy's slope in the strain, with the atoms' chemical potentials fixed. The relaxation volume is that energy's slope in the pressure, where 1 Å³ is 6.24 meV/GPa. It's the crystal's change of volume at a fixed number of sites. An atom's listed neighbours are only its nearest, and may leave out bonds that are over about a tenth longer. Under biaxial strain the crystal is a film on the named plane with a free face, and under uniaxial stress a bar along the named direction with free sides, both by linear elasticity. Slopes are for the printed orientation under each equivalent plane or direction. The series takes at each sign the one that lowers the energy most, as if the defect could turn. The values hold only for the printed form and its copies under the host's symmetry. Any form on an unlike site or along an unlike bond wasn't strained, though it can lie close in energy and have slopes of the other sign.", "notes": ["By the search it can also take the charge +1 and +2, at which it wasn't strained."], "host_crystal": {"space_group": "P3_121", "a_b_c_Å": {"HSE06": [5.066, 5.066, 5.698], "DD-r²SCAN": [4.996, 4.996, 5.633], "r²SCAN": [4.987, 4.987, 5.675]}, "volume_per_atom_Å3": {"HSE06": 14.07, "DD-r²SCAN": 13.53, "r²SCAN": 13.58}, "bulk_modulus_GPa": {"HSE06": 37, "DD-r²SCAN": 39, "r²SCAN": 40}, "elastic_constants_in_HSE06_GPa": {"C11": 62, "C12": 19, "C13": 22, "C14": -3, "C24": 3, "C33": 99, "C44": 37, "C56": -3, "C66": 22}, "band_gap_eV": {"HSE06": 5.51, "DD-r²SCAN": 7.84, "r²SCAN": 4.22}, "gap_under_pressure_meV_per_GPa": {"HSE06": 56.0, "DD-r²SCAN": 51.3, "r²SCAN": 41.7}}, "states": [{"charge": 0, "net_spin_μB": 0, "structure_in_HSE06": {"point_group_within_0.1_Å": "1", "in_words": "One S has 2 Ge at 2.16 to 2.17 Å, and lies 0.57 Å from a site of O, which in the perfect crystal has 2 neighbours at a mean 1.74 Å. The host's other largest moves are O by 0.36 Å and O by 0.31 Å.", "nearest_atoms_Å": ["S 0.00 0.00 0.00", "Ge -1.92 0.81 -0.55", "Ge 0.94 1.21 1.53", "O -2.68 -0.67 -1.06", "O 0.90 0.26 2.99"]}, "Bader_charges_and_volumes_in_HSE06": "S -0.81 e and 26.7 Å³; the perfect host's Ge +2.60 e and 7.5 Å³; the perfect host's O -1.30 e and 17.3 Å³", "elastic_dipole_eV": {"HSE06": [6.0, 1.9, 4.5, 0.1, 2.2, -0.1], "DD-r²SCAN": [6.6, 2.2, 5.0, 0.2, 2.1, -0.1], "r²SCAN": [6.5, 2.4, 5.2, 0.4, 1.9, 0.0]}, "relaxation_volume_Å3": {"HSE06": 17.4, "DD-r²SCAN": 18.7, "r²SCAN": 18.4}, "slopes_of_the_formation_energy": {"meV_per_%_of_biaxial_strain": {"(0 0 1)": {"HSE06": -58, "DD-r²SCAN": -67, "r²SCAN": -65}}, "meV_per_%_of_strain_under_uniaxial_stress": {"[1 0 0]": {"HSE06": -48, "DD-r²SCAN": -52, "r²SCAN": -50}, "[1 1 0]": {"HSE06": -10, "DD-r²SCAN": -11, "r²SCAN": -8}, "[0 1 0]": {"HSE06": -8, "DD-r²SCAN": -9, "r²SCAN": -9}}}}], "agreement_of_the_methods": "Each of the defect's volumes and slopes has 3 methods. Of the 5 that aren't close to zero, they agree on every sign, and their range is a median 13% of the largest size. With r²SCAN in VASP at 600 eV, on the same lattice, elastic constants and k-points, the relaxation volume of the charge 0 is 19.0 Å³ against 18.4, which differs by 5% of the host's volume per atom. Its dipole's components change by up to 0.2 eV and its principal values by 0.3, of at most 7.8.", "series_in_HSE06": {"hydrostatic_pressure": {"volume_change_%": [-1.5, 0.0, 1.5], "pressure_GPa": [0.57, 0.0, -0.55], "band_gap_eV": [5.543, 5.513, 5.48], "charge_0": {"change_in_formation_energy_meV": [63, 0, -60], "mean_distance_from_S_to_its_2_nearest_Ge_Å": [2.159, 2.163, 2.166]}}, "biaxial_strain_on_(0 0 1)": {"strain_%": [-2.0, -1.0, 0.0, 1.0, 2.0], "stress_GPa": [-1.51, -0.73, 0.0, 0.7, 1.36], "volume_change_per_unit_strain": 1.55, "band_gap_eV": [5.557, 5.546, 5.513, 5.474, 5.432], "charge_0": {"change_in_formation_energy_meV": [123, 60, 0, -58, -115], "mean_distance_from_S_to_its_2_nearest_Ge_Å": [2.156, 2.159, 2.163, 2.166, 2.169]}}, "uniaxial_stress_along_[1 0 0]_unless_another_is_named": {"strain_%": [-1.0, 0.0, 1.0], "stress_GPa": [-0.52, 0.0, 0.54], "volume_change_per_unit_strain": 0.58, "band_gap_eV": [5.525, 5.513, 5.498], "charge_0": {"direction": ["[0 1 0]", null, "[1 0 0]"], "change_in_formation_energy_meV": [8, 0, -47], "mean_distance_from_S_to_its_2_nearest_Ge_Å": [2.162, 2.163, 2.165]}}}, "run_times": ["HSE06 relaxation and search for lower states of the perfect supercell, in our DFT code (126 atoms): 28 s on one H200.", "HSE06 relaxation and search for lower states, in our DFT code (126 atoms): 26 s on one H100.", "HSE06 relaxations and searches for lower states under strain of the perfect supercell, in our DFT code, 4 runs (126 atoms): 38 to 70 s each on one H200.", "HSE06 relaxations and searches for lower states under strain, in our DFT code (126 atoms): 145 s on one H100.", "DD-r²SCAN relaxation and search for lower states of the perfect supercell, in our DFT code (126 atoms): 34 s on one H200.", "DD-r²SCAN relaxation and search for lower states, in our DFT code (126 atoms): 36 s on one H100.", "r²SCAN relaxation and search for lower states of the perfect supercell, in our DFT code (126 atoms): 163 s on 8 vCPUs (AMD EPYC).", "r²SCAN relaxation and search for lower states, in our DFT code (126 atoms): 199 s on 8 vCPUs (AMD EPYC 9755)."]}